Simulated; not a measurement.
{"series": "Paramagnetic pairs with Mg on a site of Si in β-Si₃N₄, at the charge -2", "what_changes": "its partner (a small v is a vacancy)", "about": "These values are gathered from the members' own records, and the series may have further members that aren't given here. A pair of members is compared in the methods that have both. The methods disagree on it if two put it in opposite orders, each by more than any stated margin, and it's otherwise too close to tell if one is within that margin. Signs are counted likewise. A percentage is null where the mean size is within the margin. Agreement between methods doesn't show that they're right.", "quantities": [{"quantity": "the principal hyperfine coupling of ¹⁴N, for the shell and along the axis where it's largest in HSE06, in MHz", "methods_and_checks": ["These are calculated by DFT in VASP, in HSE06, a dielectric-dependent PBE0, r²SCAN and PBEsol, all at HSE06's static structure, with no spin–orbit coupling. Even in the hybrids, a small isotropic part can be off by tens of per cent or more for that reason, as each record's tests on radicals show. Each cell has one k-point. For the same spin density a coupling goes as 1/S. Against measured couplings, HSE06's median error in size was 7% for nuclei other than transition-metal guests' own, which passed our check, and 39% for those, which missed it: d³ and d⁵ ions were too small, and the d⁷ and d⁸ ions of Co, Ni and Cu too large."], "members": [{"member": "B_Si, S = 1/2", "HSE06": 104.0, "DD-PBE0": 103.0, "r²SCAN": 125.0, "PBEsol": 81.7}, {"member": "Si_N, S = 1/2", "note": "on site 2 of N's 2 kinds (3 Si at a mean 1.74 Å in the crystal)", "HSE06": 29.2, "DD-PBE0": 29.2, "r²SCAN": 31.6, "PBEsol": 28.7}, {"member": "v_N, S = 1/2", "note": "on site 1 of N's 2 kinds (3 Si at a mean 1.73 Å in the crystal)", "HSE06": 44.9, "DD-PBE0": 45.0, "r²SCAN": 47.8, "PBEsol": 42.4}], "agreement": {"margin": 1.0, "all methods": {"on_each_member's_sign": {"agree": 3, "disagree": 0}, "on_each_pair's_order": {"agree": 3, "disagree": 0}}, "DD-PBE0 against HSE06": {"on_each_member's_sign": {"agree": 3, "disagree": 0}, "on_each_pair's_order": {"agree": 3, "disagree": 0}, "mean_difference": -0.3, "mean_absolute_difference_as_percent_of_the_mean_size": 0.6, "mean_absolute_difference_in_changes_between_members_as_percent_of_their_mean_size": 1.5}, "r²SCAN against HSE06": {"on_each_member's_sign": {"agree": 3, "disagree": 0}, "on_each_pair's_order": {"agree": 3, "disagree": 0}, "mean_difference": 8.77, "mean_absolute_difference_as_percent_of_the_mean_size": 14.8, "mean_absolute_difference_in_changes_between_members_as_percent_of_their_mean_size": 24.9}, "PBEsol against HSE06": {"on_each_member's_sign": {"agree": 3, "disagree": 0}, "on_each_pair's_order": {"agree": 3, "disagree": 0}, "mean_difference": -8.43, "mean_absolute_difference_as_percent_of_the_mean_size": 14.2, "mean_absolute_difference_in_changes_between_members_as_percent_of_their_mean_size": 29.1}}}, {"quantity": "the principal hyperfine coupling of ²⁹Si, for the shell and along the axis where it's largest in HSE06, in MHz", "methods_and_checks": ["These are calculated by DFT in VASP, in HSE06, a dielectric-dependent PBE0, r²SCAN and PBEsol, all at HSE06's static structure, with no spin–orbit coupling. Even in the hybrids, a small isotropic part can be off by tens of per cent or more for that reason, as each record's tests on radicals show. Each cell has one k-point. For the same spin density a coupling goes as 1/S. Against measured couplings, HSE06's median error in size was 7% for nuclei other than transition-metal guests' own, which passed our check, and 39% for those, which missed it: d³ and d⁵ ions were too small, and the d⁷ and d⁸ ions of Co, Ni and Cu too large."], "members": [{"member": "B_Si, S = 1/2", "HSE06": 33.3, "DD-PBE0": 33.2, "r²SCAN": 33.1, "PBEsol": 25.8}, {"member": "Si_N, S = 1/2", "note": "on site 2 of N's 2 kinds (3 Si at a mean 1.74 Å in the crystal)", "HSE06": -195.0, "DD-PBE0": -194.0, "r²SCAN": -213.0, "PBEsol": -190.0}, {"member": "v_N, S = 1/2", "note": "on site 1 of N's 2 kinds (3 Si at a mean 1.73 Å in the crystal)", "HSE06": -910.0, "DD-PBE0": -912.0, "r²SCAN": -915.0, "PBEsol": -840.0}], "agreement": {"margin": 1.0, "all methods": {"on_each_member's_sign": {"agree": 3, "disagree": 0}, "on_each_pair's_order": {"agree": 3, "disagree": 0}}, "DD-PBE0 against HSE06": {"on_each_member's_sign": {"agree": 3, "disagree": 0}, "on_each_pair's_order": {"agree": 3, "disagree": 0}, "mean_difference": -0.367, "mean_absolute_difference_as_percent_of_the_mean_size": 0.3, "mean_absolute_difference_in_changes_between_members_as_percent_of_their_mean_size": 0.3}, "r²SCAN against HSE06": {"on_each_member's_sign": {"agree": 3, "disagree": 0}, "on_each_pair's_order": {"agree": 3, "disagree": 0}, "mean_difference": -7.73, "mean_absolute_difference_as_percent_of_the_mean_size": 2.0, "mean_absolute_difference_in_changes_between_members_as_percent_of_their_mean_size": 1.9}, "PBEsol against HSE06": {"on_each_member's_sign": {"agree": 3, "disagree": 0}, "on_each_pair's_order": {"agree": 3, "disagree": 0}, "mean_difference": 22.5, "mean_absolute_difference_as_percent_of_the_mean_size": 7.2, "mean_absolute_difference_in_changes_between_members_as_percent_of_their_mean_size": 8.2}}}]}